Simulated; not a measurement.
{"series": "Adsorption of ammonia and the methylamines on hydroxylated anatase TiO₂(001), with 4.7 terminal OH per nm², beyond DFT", "what_changes": "the number of methyl groups", "about": "These values are gathered from the members' own records, and the series may have further members that aren't given here. A pair of members is compared in the methods that have both. The methods disagree on it if two put it in opposite orders, each by more than any stated margin, and it's otherwise too close to tell if one is within that margin. Signs are counted likewise. A percentage is null where the mean size is within the margin. Agreement between methods doesn't show that they're right.", "quantities": [{"quantity": "adsorption energy, in eV", "methods_and_checks": ["Plane-wave PAW DFT, with one adsorbate in a periodic slab's cell. A learned potential proposed the poses, r²SCAN+rVV10 relaxed the best, and the other functionals took its lowest structure, which they relaxed again on metals and left as it was elsewhere, so another form may be lower in them. Each value is for the lowest structure found in which the adsorbate stays whole, counted from the clean slab and the free adsorbate, and is negative for binding. A member that reacted in every start, or in effect in its lowest structure, is missing. Reactions weren't searched for and no barrier was calculated, so a member with no remark on a lower product may be only metastable too. Members can also differ in their cell, as each one's coverage shows, and unlike surfaces in their slab's thickness and in how fully they're ended. The methods beyond DFT are single points on r²SCAN+rVV10's structures. The RPA takes the whole slab and PBEsol's orbitals, and rSE adds renormalised single excitations. A CCSD(T)-corrected value is RPA+rSE's on the slab, or failing that r²SCAN+rVV10's, plus CCSD(T)'s difference from it on a capped cluster."], "members": [{"member": "NH3", "note": "0.8 per nm²; N bonded to the surface's Ti at 2.27 Å; the search also met a lower product of a reaction, at -0.97 eV in r²SCAN+rVV10; in r²SCAN+rVV10 its class is unchecked against measurements; in RPA+rSE its class is unchecked against measurements", "RPA+rSE": -0.89, "RPA": -0.76, "r²SCAN+rVV10": -0.87, "rev-vdW-DF2": -0.74, "RPBE-D3": -0.72, "HSE06-D3": -0.84, "ωB97M-V": -0.84}, {"member": "MeNH2", "note": "0.8 per nm²; N bonded to the surface's Ti at 2.24 Å; the search also met a lower product of a reaction, at -1.20 eV in r²SCAN+rVV10; in r²SCAN+rVV10 its class is unchecked against measurements; in RPA+rSE its class is unchecked against measurements", "RPA+rSE": -1.13, "RPA": -0.98, "r²SCAN+rVV10": -1.09, "rev-vdW-DF2": -0.95, "RPBE-D3": -0.94, "HSE06-D3": -1.07, "ωB97M-V": -1.06}, {"member": "HNMe2", "note": "0.8 per nm²; N bonded to the surface's Ti at 2.26 Å; the search also met a lower product of a reaction, at -1.39 eV in r²SCAN+rVV10; in r²SCAN+rVV10 its class is unchecked against measurements; in RPA+rSE its class is unchecked against measurements", "RPA+rSE": -1.24, "RPA": -1.09, "r²SCAN+rVV10": -1.17, "rev-vdW-DF2": -1.01, "RPBE-D3": -1.03, "HSE06-D3": -1.17, "ωB97M-V": -1.19}], "agreement": {"margin": 0.05, "all methods": {"on_each_member's_sign": {"agree": 3, "disagree": 0}, "on_each_pair's_order": {"agree": 3, "disagree": 0}}, "RPA against RPA+rSE": {"on_each_member's_sign": {"agree": 3, "disagree": 0}, "on_each_pair's_order": {"agree": 3, "disagree": 0}, "mean_difference": 0.143, "mean_absolute_difference_as_percent_of_the_mean_size": 13.2, "mean_absolute_difference_in_changes_between_members_as_percent_of_their_mean_size": 5.7}, "r²SCAN+rVV10 against RPA+rSE": {"on_each_member's_sign": {"agree": 3, "disagree": 0}, "on_each_pair's_order": {"agree": 3, "disagree": 0}, "mean_difference": 0.0433, "mean_absolute_difference_as_percent_of_the_mean_size": 4.0, "mean_absolute_difference_in_changes_between_members_as_percent_of_their_mean_size": 14.3}, "rev-vdW-DF2 against RPA+rSE": {"on_each_member's_sign": {"agree": 3, "disagree": 0}, "on_each_pair's_order": {"agree": 3, "disagree": 0}, "mean_difference": 0.187, "mean_absolute_difference_as_percent_of_the_mean_size": 17.2, "mean_absolute_difference_in_changes_between_members_as_percent_of_their_mean_size": 22.9}, "RPBE-D3 against RPA+rSE": {"on_each_member's_sign": {"agree": 3, "disagree": 0}, "on_each_pair's_order": {"agree": 3, "disagree": 0}, "mean_difference": 0.19, "mean_absolute_difference_as_percent_of_the_mean_size": 17.5, "mean_absolute_difference_in_changes_between_members_as_percent_of_their_mean_size": 11.4}, "HSE06-D3 against RPA+rSE": {"on_each_member's_sign": {"agree": 3, "disagree": 0}, "on_each_pair's_order": {"agree": 3, "disagree": 0}, "mean_difference": 0.06, "mean_absolute_difference_as_percent_of_the_mean_size": 5.5, "mean_absolute_difference_in_changes_between_members_as_percent_of_their_mean_size": 5.7}, "ωB97M-V against RPA+rSE": {"on_each_member's_sign": {"agree": 3, "disagree": 0}, "on_each_pair's_order": {"agree": 3, "disagree": 0}, "mean_difference": 0.0567, "mean_absolute_difference_as_percent_of_the_mean_size": 5.2, "mean_absolute_difference_in_changes_between_members_as_percent_of_their_mean_size": 5.7}}}]}